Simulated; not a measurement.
{"reaction": "IrCl(CO)3 + SiH4 → Ir(SiH3)(CO)3 + HCl", "what": "Silylation in the gas: the SiH3 of SiH4 takes the place of Cl on Ir, and that leaves with its H.", "about": "One reaction of two uncharged molecules in the gas. The first is a precursor for atomic layer or chemical vapour deposition, a fragment of one or the product of its earlier exchanges, and the other a co-reactant, etchant, by-product or radical that it may meet. Such reactions run where doses overlap, and are only analogues of those on a surface. The reaction was listed by rule, so the same pair may react faster in another way, and its molecules may never have been made. Each is taken as a monomer, though some, such as BH3 and many of Al's, dimerise. Formulas show which atoms are joined, and no multiple bonds.", "method": {"program": "PySCF 2.15.1, in Gaussian basis sets with density fitting. Elements beyond Kr have scalar-relativistic core potentials, and lighter ones no relativity.", "search": "The learned potential OrbMol-v2 searched each molecule's shapes, conformers and spins. It sought the path from random guesses with the bonds half made, and by drawing the free molecules together, and followed each saddle down on both sides. Isomers of one complex are taken to interconvert freely.", "structures": "The lowest few forms of each molecule and the lowest path's saddles were relaxed in ωB97X-D3(BJ), in def2-TZVP with def2-SVP on C and H. So were that path's intermediates, and the reactants' complex and the deepest one where the potential binds them by over 34 kJ/mol, in one whole spin. That functional also gave the harmonic vibrations (by finite differences), the dipoles, the Mayer bond orders and the Hirshfeld charges, whose free atoms are spherical, spin-restricted Hartree–Fock ones.", "energies": "Single points on those structures in def2-TZVPD, with no counterpoise correction. ωB97M-V is the main method, and each molecule has the spin that is lowest in it. Open shells are unrestricted, and so is a singlet saddle, pair's complex or molecule with a partly filled d shell, where ωB97X-D3(BJ) finds that lower. Those states were tested for stability only in that functional, from which the others start. The d⁰ molecules of Cr, Ru and Os were tested too, unless a doubt says otherwise, but are taken as open shells only where all four functionals prefer that by 8 kJ/mol or more, since exact exchange favours it. Other singlet molecules are restricted and untested. r²SCAN has no exact exchange, and usually puts barriers too low. Spin–orbit coupling is left out, but for the levels of free O, OH and halogen atoms, which are from separate first-order PBE0 runs in our DFT code.", "CCSD(T)": "On restricted Hartree–Fock orbitals with a frozen core, in def2-TZVPP, plus MP2's change on going to def2-QZVPP. It isn't extrapolated to a complete basis. Transition metals' outer s and p shells, and the d shells of Ga to Br and In to I, are correlated in these valence bases with no counterpoise correction, which overbinds their saddles and complexes (by up to 26 kJ/mol, or 39%, in a few tests in MP2).", "thermal_terms": "Ideal gases at 1 bar, of rigid rotors with unscaled harmonic vibrations, each in one conformer. The entropy of modes under about 100 cm⁻¹ is damped by Grimme's formula. All the methods share these terms.", "rates": "Transition-state theory from the free reactants over each saddle, with Eckart's tunnelling. That is in series with their meeting, as hard spheres 5 Å across, and with the products' parting, by detailed balance with such a meeting (or for a single product, with its falling apart at kT/h). They're forward rates, in the limit of high pressure, with any complex in a steady state. An error of 10 kJ/mol changes one eightfold at 300 °C. The shared entropies' error can be tenfold too, and isn't in the spread."}, "known_errors": ["Against measurements on small molecules, ωB97M-V missed three of our five marks. Its reaction enthalpies are off by 7 kJ/mol on average (8%) in 27 cases with no transition metal, which passed, and by 20 (24%) in 14 with one, which missed. Its 16 rates of abstraction are off threefold on average, which passed. Its 12 other rates are off twentyfold, and their changes between like cases by 106%, which missed. The worst are its only two of transition metals: Ti(NMe2)4 with NH3 is ten million times too slow, for no known reason, and Fe(CO)4 with H2, which changes spin, 20,000 times too fast. Its 20 activation energies are off by 7 kJ/mol (42%), which missed. In that order CCSD(T), which lacks that Ti case, is off by 6%, 16%, elevenfold, eightfold and 21%. Four more cases have no calculated rate. Nearly all the rates are of silanes and germanes, and none is of Mo, W, Ru, Rh or Ir, nor of an exchange between centres, a silylation, an addition to an oxo or a transfer of O.", "In 47 random cases with a rate, most of them small, a separate search from other random starts gave one over ten times higher in 1 (2%), by 300,000 times, and over ten times lower in 2.", "DFT refines only the potential's lowest saddle for a stage, unless that fails. "], "molecules": {"IrCl(CO)3": {"spin": "singlet", "reacting_bonds": ["Ir–Cl 2.33 Å, order 0.75"], "charges_e": ["Ir -0.00"], "dipole_D": 2.78, "symmetry_number": 2}, "SiH4": {"spin": "singlet", "reacting_bonds": ["H–Si 1.48 Å, order 0.96"], "dipole_D": 0.0, "symmetry_number": 12}, "Ir(SiH3)(CO)3": {"spin": "singlet", "reacting_bonds": ["Ir–Si 2.44 Å, order 0.73"], "charges_e": ["Ir -0.10"], "dipole_D": 1.49, "symmetry_number": 2}, "HCl": {"spin": "singlet", "reacting_bonds": ["H–Cl 1.28 Å, order 0.99"], "dipole_D": 1.26, "symmetry_number": 1}}, "reaction_enthalpy_at_298_K_kJ_mol": {"ωB97M-V": 33.4, "PW6B95-D3(BJ)": 32.7, "PBE0-D3(BJ)": 24.6, "r²SCAN-D4": 32.0, "CCSD(T)": 34.3, "range": "9.7 kJ/mol, 31% of their mean size", "signs": "agree"}, "of_which_zero_point_kJ_mol": -2.8, "reaction_entropy_at_298_K_J_mol_K": 13.2, "ωB97M-V_reaction_free_energy_at_1_bar_kJ_mol": {"100 °C": 28.8, "200 °C": 27.8, "300 °C": 26.7, "400 °C": 25.5}, "paths": [{"whole_spin": "singlet", "tries": 192, "path": "The lowest found. A lower one may exist.", "stages": [{"saddle_between": "the reactants' complex and an intermediate that of the reacting bonds has only the old Ir–Cl and the new Ir–Si, by descents in DFT", "imaginary_mode_cm-1": "120i", "enthalpy_over_the_free_reactants_at_298_K_kJ_mol": {"ωB97M-V": 35.2, "PW6B95-D3(BJ)": 42.7, "PBE0-D3(BJ)": 27.9, "r²SCAN-D4": 30.1, "CCSD(T)": 40.2, "range": "14.8 kJ/mol, 42% of their mean size", "signs": "agree"}, "of_which_zero_point_kJ_mol": 4.7, "entropy_at_298_K_J_mol_K": -147.5, "parting": ["Ir–Cl 2.42 Å, order 0.65", "H–Si 1.62 Å, order 0.70"], "forming": ["Ir–Si 2.59 Å, order 0.39", "H–Cl 2.76 Å, order 0.00"], "other_bonds_between_the_two": ["Ir–H 1.80 Å, order 0.25"], "charge_on_the_first_reactants_atoms_e": -0.01, "structure_Å": "Ir 0.00 0.00 0.00; C -0.71 1.56 0.92; O -1.18 2.45 1.43; C 0.27 -1.41 -1.31; O 0.37 -2.23 -2.08; C 1.43 1.00 -0.71; O 2.32 1.60 -1.11; Cl -2.32 -0.67 -0.13; Si 1.46 -0.96 1.92; H -0.08 -1.10 1.43; H 1.20 -1.89 3.05; H 1.89 0.33 2.51; H 2.52 -1.58 1.09"}, {"saddle_between": "an intermediate that of the reacting bonds has only the old Ir–Cl and the new Ir–Si and the products' complex, by descents in DFT", "imaginary_mode_cm-1": "542i", "enthalpy_over_the_free_reactants_at_298_K_kJ_mol": {"ωB97M-V": 64.4, "PW6B95-D3(BJ)": 71.5, "PBE0-D3(BJ)": 50.6, "r²SCAN-D4": 47.9, "CCSD(T)": 66.7, "range": "23.6 kJ/mol, 39% of their mean size", "signs": "agree"}, "of_which_zero_point_kJ_mol": -2.6, "entropy_at_298_K_J_mol_K": -136.9, "parting": ["Ir–Cl 2.59 Å, order 0.34", "H–Si 3.80 Å, order 0.00"], "forming": ["Ir–Si 2.37 Å, order 0.87", "H–Cl 1.48 Å, order 0.58"], "other_bonds_between_the_two": ["Ir–H 1.83 Å, order 0.29"], "charge_on_the_first_reactants_atoms_e": -0.02, "structure_Å": "Ir 0.00 0.00 0.00; C 0.04 -1.44 1.37; O 0.06 -2.29 2.12; C 1.84 0.45 -0.39; O 2.92 0.71 -0.63; C -1.82 0.13 -0.62; O -2.89 0.21 -1.00; Cl -0.28 2.18 1.37; Si 0.25 -1.53 -1.79; H -0.95 -1.56 -2.68; H 0.44 -2.91 -1.28; H -0.15 1.83 -0.06; H 1.43 -1.22 -2.65"}], "lowest_complexes_found": [{"what": "an intermediate that of the reacting bonds has only the old Ir–Cl and the new Ir–Si", "enthalpy_over_the_free_reactants_at_298_K_kJ_mol": {"ωB97M-V": -60.3, "PW6B95-D3(BJ)": -39.7, "PBE0-D3(BJ)": -55.1, "r²SCAN-D4": -50.5, "range": "20.6 kJ/mol, 40% of their mean size", "signs": "agree"}, "entropy_at_298_K_J_mol_K": -138.3, "parting": ["Ir–Cl 2.38 Å, order 0.69", "H–Si 2.64 Å, order 0.10"], "forming": ["Ir–Si 2.41 Å, order 0.74", "H–Cl 2.80 Å, order 0.03"], "other_bonds_between_the_two": ["Ir–H 1.61 Å, order 0.77"], "charge_on_the_first_reactants_atoms_e": 0.11}]}], "rates": {"°C": [100, 200, 300, 400], "log10_rate_constant_cm3_per_molecule_and_s": {"ωB97M-V": [-22.6, -20.6, -19.2, -18.2], "PW6B95-D3(BJ)": [-23.6, -21.3, -19.9, -18.8], "PBE0-D3(BJ)": [-20.6, -19.0, -18.0, -17.2], "r²SCAN-D4": [-20.3, -18.8, -17.7, -17.0], "CCSD(T)": [-22.9, -20.8, -19.4, -18.4], "range": [3.3, 2.5, 2.2, 1.8]}, "ωB97M-V_log10_chance_per_collision": [-13.2, -11.2, -9.9, -9.0], "ωB97M-V_limited_at_300_°C_by": "a saddle", "ωB97M-V_tunnelling_factor_at_the_highest_saddle": [1.2, 1.1, 1.1, 1.1]}, "run_times": ["search over shapes, conformers and spins, with the learned potential OrbMol-v2, 4 runs (2 to 11 atoms): 10 to 33 s each on 4 vCPUs (AMD EPYC, Intel Xeon).", "ωB97X-D3(BJ) relaxations and vibrations, and single points in four functionals, in PySCF (8 atoms): 3,676 s on 16 vCPUs (Intel Xeon).", "ωB97X-D3(BJ) relaxations and vibrations, and single points in four functionals, in PySCF, 2 runs (2 to 5 atoms): 8 to 24 s each on 4 vCPUs (AMD EPYC).", "ωB97X-D3(BJ) relaxations and vibrations, and single points in four functionals, in PySCF (11 atoms): 433 s on 8 vCPUs (AMD EPYC).", "search for a reaction's path, with the learned potential OrbMol-v2, 2 runs (13 atoms): 356 to 494 s each on 16 vCPUs (AMD EPYC).", "ωB97X-D3(BJ) saddle search and vibrations, and single points in four functionals, in PySCF, 2 runs (13 atoms): 2,489 to 3,342 s each on 8 vCPUs (AMD EPYC, Intel Xeon).", "ωB97X-D3(BJ) relaxation of a complex, its vibrations, and single points in four functionals, in PySCF (13 atoms): 1,425 s on 8 vCPUs (AMD EPYC).", "CCSD(T) in a triple-zeta basis, and MP2 in that and a quadruple-zeta one, in PySCF, 2 runs (13 atoms): 2,417 to 2,866 s each on 32 vCPUs (AMD EPYC).", "CCSD(T) in a triple-zeta basis, and MP2 in that and a quadruple-zeta one, in PySCF, 2 runs (8 to 11 atoms): 1,254 to 1,909 s each on 16 vCPUs (AMD EPYC).", "CCSD(T) in a triple-zeta basis, and MP2 in that and a quadruple-zeta one, in PySCF, 2 runs (2 to 5 atoms): 4 to 38 s each on 4 vCPUs (AMD EPYC)."]}